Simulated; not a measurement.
{"series": "Diffusion of the Si vacancy along grain boundaries of NiSi (MnP type)", "what_changes": "the boundary", "about": "These values are gathered from the members' own records, and the series may have further members that aren't given here. A pair of members is compared in the methods that have both. The methods disagree on it if two put it in opposite orders, each by more than any stated margin, and it's otherwise too close to tell if one is within that margin. Signs are counted likewise. A percentage is null where the mean size is within the margin. Agreement between methods doesn't show that they're right.", "quantities": [{"quantity": "migration barrier in the easiest direction, in eV", "methods_and_checks": ["r²SCAN forms and saddles in the DFT code, from a learned potential's search, with the other methods as single points on those structures, scaled to their own lattices. They're at 0 K, with one defect in a small periodic cell. Each migration barrier counts from the lowest state in its own cell, so a boundary that binds the mover can have a higher one than the crystal and still carry more. A migration barrier leaves out the cost of forming the defect. Antisites weren't sought beside a guest, while one of the host's own defects stands for any small group that was found with that atom less or more. Too few measurements could be compared to pass or fail our migration barriers in conducting compounds. The mean error of r²SCAN was 1.56 eV for 3 loosely measured activation energies of guests in films of TiN (205% of their size, with all of ours too high). Such measurements disagree widely, and a film may have open gaps between its grains."], "members": [{"member": "(011) twin boundary", "r²SCAN": 0.94, "PBEsol": 0.9, "RPBE": 0.85}, {"member": "(101) twin boundary", "r²SCAN": 0.79, "PBEsol": 0.82, "RPBE": 0.69}, {"member": "(110) twin boundary", "r²SCAN": 0.68, "PBEsol": 0.61, "RPBE": 0.61}, {"member": "(111) twin boundary", "r²SCAN": 1.52, "PBEsol": 1.65, "RPBE": 1.36}], "agreement": {"margin": 0.05, "all methods": {"on_each_member's_sign": {"agree": 4, "disagree": 0}, "on_each_pair's_order": {"agree": 6, "disagree": 0}}, "PBEsol against r²SCAN": {"on_each_member's_sign": {"agree": 4, "disagree": 0}, "on_each_pair's_order": {"agree": 6, "disagree": 0}, "mean_difference": 0.0125, "mean_absolute_difference_as_percent_of_the_mean_size": 6.9, "mean_absolute_difference_in_changes_between_members_as_percent_of_their_mean_size": 25.1}, "RPBE against r²SCAN": {"on_each_member's_sign": {"agree": 4, "disagree": 0}, "on_each_pair's_order": {"agree": 6, "disagree": 0}, "mean_difference": -0.105, "mean_absolute_difference_as_percent_of_the_mean_size": 10.7, "mean_absolute_difference_in_changes_between_members_as_percent_of_their_mean_size": 10.5}}}, {"quantity": "segregation energy of the lowest state, in eV (negative where it's bound)", "methods_and_checks": ["r²SCAN forms and saddles in the DFT code, from a learned potential's search, with the other methods as single points on those structures, scaled to their own lattices. They're at 0 K, with one defect in a small periodic cell. Each migration barrier counts from the lowest state in its own cell, so a boundary that binds the mover can have a higher one than the crystal and still carry more. A migration barrier leaves out the cost of forming the defect. Antisites weren't sought beside a guest, while one of the host's own defects stands for any small group that was found with that atom less or more. Too few measurements could be compared to pass or fail our migration barriers in conducting compounds. The mean error of r²SCAN was 1.56 eV for 3 loosely measured activation energies of guests in films of TiN (205% of their size, with all of ours too high). Such measurements disagree widely, and a film may have open gaps between its grains. "], "members": [{"member": "(011) twin boundary", "r²SCAN": -0.26, "PBEsol": -0.29, "RPBE": -0.24}, {"member": "(101) twin boundary", "r²SCAN": 0.07, "PBEsol": 0.11, "RPBE": 0.08}, {"member": "(110) twin boundary", "r²SCAN": -0.63, "PBEsol": -0.68, "RPBE": -0.57}, {"member": "(111) twin boundary", "r²SCAN": -0.2, "PBEsol": -0.55, "RPBE": -0.25}], "agreement": {"margin": 0.05, "all methods": {"on_each_member's_sign": {"agree": 4, "disagree": 0}, "on_each_pair's_order": {"agree": 5, "disagree": 1}}, "PBEsol against r²SCAN": {"on_each_member's_sign": {"agree": 4, "disagree": 0}, "on_each_pair's_order": {"agree": 5, "disagree": 1}, "mean_difference": -0.0975, "mean_absolute_difference_as_percent_of_the_mean_size": 40.5, "mean_absolute_difference_in_changes_between_members_as_percent_of_their_mean_size": 55.1}, "RPBE against r²SCAN": {"on_each_member's_sign": {"agree": 4, "disagree": 0}, "on_each_pair's_order": {"agree": 5, "disagree": 0, "too_close_to_tell": 1}, "mean_difference": 0.01, "mean_absolute_difference_as_percent_of_the_mean_size": 12.1, "mean_absolute_difference_in_changes_between_members_as_percent_of_their_mean_size": 15.7}}}, {"quantity": "migration barrier in the easiest direction less the perfect crystal's, in eV", "methods_and_checks": ["r²SCAN forms and saddles in the DFT code, from a learned potential's search, with the other methods as single points on those structures, scaled to their own lattices. They're at 0 K, with one defect in a small periodic cell. Each migration barrier counts from the lowest state in its own cell, so a boundary that binds the mover can have a higher one than the crystal and still carry more. A migration barrier leaves out the cost of forming the defect. Antisites weren't sought beside a guest, while one of the host's own defects stands for any small group that was found with that atom less or more. Too few measurements could be compared to pass or fail our migration barriers in conducting compounds. The mean error of r²SCAN was 1.56 eV for 3 loosely measured activation energies of guests in films of TiN (205% of their size, with all of ours too high). Such measurements disagree widely, and a film may have open gaps between its grains."], "members": [{"member": "(011) twin boundary", "r²SCAN": -0.03, "PBEsol": -0.05, "RPBE": -0.04}, {"member": "(101) twin boundary", "r²SCAN": -0.17, "PBEsol": -0.14, "RPBE": -0.19}, {"member": "(110) twin boundary", "r²SCAN": -0.28, "PBEsol": -0.34, "RPBE": -0.27}, {"member": "(111) twin boundary", "r²SCAN": 0.56, "PBEsol": 0.7, "RPBE": 0.48}], "agreement": {"margin": 0.05, "all methods": {"on_each_member's_sign": {"agree": 3, "disagree": 0, "too_close_to_tell": 1}, "on_each_pair's_order": {"agree": 6, "disagree": 0}}, "PBEsol against r²SCAN": {"on_each_member's_sign": {"agree": 3, "disagree": 0, "too_close_to_tell": 1}, "on_each_pair's_order": {"agree": 6, "disagree": 0}, "mean_difference": 0.0225, "mean_absolute_difference_as_percent_of_the_mean_size": 24.0, "mean_absolute_difference_in_changes_between_members_as_percent_of_their_mean_size": 24.4}, "RPBE against r²SCAN": {"on_each_member's_sign": {"agree": 3, "disagree": 0, "too_close_to_tell": 1}, "on_each_pair's_order": {"agree": 6, "disagree": 0}, "mean_difference": -0.025, "mean_absolute_difference_as_percent_of_the_mean_size": 11.5, "mean_absolute_difference_in_changes_between_members_as_percent_of_their_mean_size": 10.5}}}, {"quantity": "activation energy of that mover's dilute flux in the easiest direction less the perfect crystal's, in eV (with the segregation energy counted)", "methods_and_checks": ["r²SCAN forms and saddles in the DFT code, from a learned potential's search, with the other methods as single points on those structures, scaled to their own lattices. They're at 0 K, with one defect in a small periodic cell. Each migration barrier counts from the lowest state in its own cell, so a boundary that binds the mover can have a higher one than the crystal and still carry more. A migration barrier leaves out the cost of forming the defect. Antisites weren't sought beside a guest, while one of the host's own defects stands for any small group that was found with that atom less or more. Too few measurements could be compared to pass or fail our migration barriers in conducting compounds. The mean error of r²SCAN was 1.56 eV for 3 loosely measured activation energies of guests in films of TiN (205% of their size, with all of ours too high). Such measurements disagree widely, and a film may have open gaps between its grains. "], "members": [{"member": "(011) twin boundary", "r²SCAN": -0.29, "PBEsol": -0.34, "RPBE": -0.28}, {"member": "(101) twin boundary", "r²SCAN": -0.1, "PBEsol": -0.02, "RPBE": -0.11}, {"member": "(110) twin boundary", "r²SCAN": -0.92, "PBEsol": -1.02, "RPBE": -0.84}, {"member": "(111) twin boundary", "r²SCAN": 0.36, "PBEsol": 0.15, "RPBE": 0.23}], "agreement": {"margin": 0.05, "all methods": {"on_each_member's_sign": {"agree": 3, "disagree": 0, "too_close_to_tell": 1}, "on_each_pair's_order": {"agree": 6, "disagree": 0}}, "PBEsol against r²SCAN": {"on_each_member's_sign": {"agree": 3, "disagree": 0, "too_close_to_tell": 1}, "on_each_pair's_order": {"agree": 6, "disagree": 0}, "mean_difference": -0.07, "mean_absolute_difference_as_percent_of_the_mean_size": 26.3, "mean_absolute_difference_in_changes_between_members_as_percent_of_their_mean_size": 22.8}, "RPBE against r²SCAN": {"on_each_member's_sign": {"agree": 4, "disagree": 0}, "on_each_pair's_order": {"agree": 6, "disagree": 0}, "mean_difference": -0.0125, "mean_absolute_difference_as_percent_of_the_mean_size": 13.8, "mean_absolute_difference_in_changes_between_members_as_percent_of_their_mean_size": 16.1}}}]}